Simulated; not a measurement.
{"formula": "TiMn3P2", "space_group": "C2/m", "property": "magnetic ground state among collinear orders", "method": {"name": "r²SCAN", "program": "dft", "known_error": "On metals of V to Ni other than oxides and halides in our tests, it told rightly whether a magnet has a net moment or is an antiferromagnet in 82 of 96, made strong magnets' net moments 14% too large on average, and gave moments to 13 of 22 that have no magnetic order. Its competing phases and elements may have used any of our builds. Put on one zero, their energies agreed within 0.13 meV per atom in nine of ten, but about one magnetic run in fifty ended in another state."}, "notes": ["The moments are spins alone, and a site's is that within a sphere whose radius is about 0.4 of its atom's shortest bond.", "A label such as Ti1 counts that element's sites, in the structure's order.", "The polarisation is averaged over about 0.1 eV.", "Moments that are too large can reverse the polarisation's sign, as they do in iron.", "In our tests r²SCAN made most magnetic metals' net moments too large, a few by over half. A weak moment can be several times too large, and even a large one may not be real."], "caution": "Some of these results are doubtful; see the notes after them.", "structure": {"cell": {"a": 15.372, "b": 3.453, "c": 9.162, "beta": 106.81}, "sites": [["Ti", "2a", 0, 0, 0], ["Ti", "4i", 0.1472, 0, 0.692], ["Mn", "2d", 0, 0.5, 0.5], ["Mn", "4i", 0.0437, 0, 0.3436], ["Mn", "4i", 0.2143, 0, 0.3981], ["Mn", "4i", 0.3208, 0, 0.034], ["Mn", "4i", 0.3846, 0, 0.7976], ["P", "4i", 0.2058, 0, 0.1489], ["P", "4i", 0.3598, 0, 0.5256], ["P", "4i", 0.4561, 0, 0.2078]], "relaxed_in": "r²SCAN", "starting_structure": "a guess, made by putting other elements into a known structure and scaling its cell"}, "values": {"magnetic_order": "ferrimagnetic", "kind_of_order_is_decided_in_this_method": true, "net_moment_μB_per_formula_unit": 3.02, "magnetisation_T": 0.45, "site_moments_μB": {"Ti1": -0.68, "Ti2": -0.16, "Mn1": 2.08, "Mn2": 2.2, "Mn3": 1.95, "Mn4": -2.7, "Mn5": 2.55, "P2": -0.08}, "spin_polarisation_at_fermi_level_percent": 31, "list_of_orders": [{"order": "the ground state's order (spins opposed in none of the Mn1–Mn2 pairs at 2.46 Å, none of the Mn2–Mn3 pairs at 2.50 Å, none of the Mn2–Mn5 pairs at 2.58 Å, all of the Mn4–Mn5 pairs at 2.63 Å and all of the Mn5–Ti1 pairs at 2.75 Å)", "energy_meV_per_magnetic_atom": -22}, {"order": "spins opposed in none of the Mn1–Mn2 pairs at 2.46 Å, none of the Mn2–Mn3 pairs at 2.50 Å, none of the Mn2–Mn5 pairs at 2.58 Å, none of the Mn4–Mn5 pairs at 2.63 Å and all of the Mn5–Ti1 pairs at 2.75 Å (1.0 μB on Ti)", "energy_meV_per_magnetic_atom": 0}, {"order": "spins opposed in all of the Mn1–Mn2 pairs at 2.46 Å, none of the Mn2–Mn3 pairs at 2.50 Å, none of the Mn2–Mn5 pairs at 2.58 Å, all of the Mn4–Mn5 pairs at 2.63 Å and all of the Mn5–Ti1 pairs at 2.75 Å", "energy_meV_per_magnetic_atom": 12.6}]}, "ground_state": {"method": "r²SCAN", "program": "dft", "energy_above_hull_meV_per_atom": 165}, "notes_on_the_results": {"notes": ["By their coarse meshes of k-points, the list's energies can be several meV off.", "Spins are parallel out to 2.59 Å, and opposed in all of the Mn4–Mn5 pairs at 2.62 Å and in none of the Mn3–Mn5 pairs at 2.63 Å.", "This is the lowest state found from 85 collinear starts. The list's distances and energies, per Mn, are from rougher runs with fewer k-points, on the structure relaxed from parallel spins. With the two compared states relaxed and with the full k-points, this state lies 30 meV per Mn below the state that parallel spins led to. Some spins of a parallel start turned over by themselves, so there is no relaxed parallel state to compare with. The list leaves out further states, from +14.3 up."]}}